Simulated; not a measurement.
{"series": "Wet etching by OH⁻, with 4 further water molecules: Si–SiH₃, with OH or SiH₃ on the centre", "what_changes": "the number of SiH₃ groups on the centre", "about": "These values are gathered from the members' own records, and the series may have further members that aren't given here. A pair of members is compared in the methods that have both. The methods disagree on it if two put it in opposite orders, each by more than any stated margin, and it's otherwise too close to tell if one is within that margin. Signs are counted likewise. A percentage is null where the mean size is within the margin. Agreement between methods doesn't show that they're right.", "quantities": [{"quantity": "the free-energy barrier at 25 °C, in kJ/mol, as the largest rise from the separate reactants, their complex or an intermediate", "methods_and_checks": ["Each cluster is a free molecule, whose name gives the bond that breaks after a dash, or as atoms 1 and 2 of its SMILES, and one step's rate isn't a film's etch rate. The functionals' values are def2-TZVPD single points by PySCF 2.15.1, in SMD water unless another continuum is named, on B3LYP-D4's structures, which a learned potential proposed, and with B3LYP-D4's vibrations. Any CCSD(T) is Psi4 1.11's DLPNO, with MP2's correction to the basis limit and ωB97M-V's solvation. The separate reactants are the cluster alone, and the etchant with its waters, each at 1 mol/L but for water, which is pure. Every method's barrier is along the path whose top is the lowest found by ωB97M-V, though it may start from a minimum beside that path, and every method's highest free energy is on that same path, which needn't be the lowest by the other methods. These calculations missed their check against measurements. ωB97M-V's barriers are 13 kJ/mol (17%) off on average for molecules in water, and order 49 of 53 clearly different pairs rightly, but its differences are about as far off as the measured ones are large. Against films' etch rates it's 27 kJ/mol (30%) off for Si, Ge and their compounds, and 44 (54%) too low for metals' oxides. It orders only 24 of 35 clear pairs of films rightly, and wrongly makes nitride faster than silica in dilute HF, and Ge slower than Si in H₂O₂.", "Water's own path also runs in such a bath, so a barrier above water's doesn't mean that this etchant slows the step."], "members": [{"member": "Si(OH)₃–SiH₃", "note": "Associative.", "ωB97M-V": 52.4, "PBE0-D3(BJ)": 59.1, "r²SCAN-D4": 55.6, "LC-ωPBE-D3(BJ)": 57.2, "CCSD(T)": 59.1, "ωB97M-V in C-PCM": 53.1}, {"member": "Si(SiH₃)(OH)₂–SiH₃", "note": "Associative.", "ωB97M-V": 53.0, "PBE0-D3(BJ)": 62.0, "r²SCAN-D4": 59.1, "LC-ωPBE-D3(BJ)": 58.1, "CCSD(T)": 60.7, "ωB97M-V in C-PCM": 50.1}, {"member": "Si(SiH₃)₂(OH)–SiH₃", "note": "Associative.", "ωB97M-V": 38.9, "PBE0-D3(BJ)": 53.6, "r²SCAN-D4": 56.5, "LC-ωPBE-D3(BJ)": 56.0, "ωB97M-V in C-PCM": 44.7}], "agreement": {"margin": 4.0, "all methods": {"on_each_member's_sign": {"agree": 3, "disagree": 0}, "on_each_pair's_order": {"agree": 0, "disagree": 0, "too_close_to_tell": 3}}, "PBE0-D3(BJ) against ωB97M-V": {"on_each_member's_sign": {"agree": 3, "disagree": 0}, "on_each_pair's_order": {"agree": 2, "disagree": 0, "too_close_to_tell": 1}, "mean_difference": 10.1, "mean_absolute_difference_as_percent_of_the_mean_size": 21.1, "mean_absolute_difference_in_changes_between_members_as_percent_of_their_mean_size": 56.7}, "r²SCAN-D4 against ωB97M-V": {"on_each_member's_sign": {"agree": 3, "disagree": 0}, "on_each_pair's_order": {"agree": 0, "disagree": 0, "too_close_to_tell": 3}, "mean_difference": 8.97, "mean_absolute_difference_as_percent_of_the_mean_size": 18.6, "mean_absolute_difference_in_changes_between_members_as_percent_of_their_mean_size": 102.1}, "LC-ωPBE-D3(BJ) against ωB97M-V": {"on_each_member's_sign": {"agree": 3, "disagree": 0}, "on_each_pair's_order": {"agree": 0, "disagree": 0, "too_close_to_tell": 3}, "mean_difference": 9.0, "mean_absolute_difference_as_percent_of_the_mean_size": 18.7, "mean_absolute_difference_in_changes_between_members_as_percent_of_their_mean_size": 87.2}, "ωB97M-V in C-PCM against ωB97M-V": {"on_each_member's_sign": {"agree": 3, "disagree": 0}, "on_each_pair's_order": {"agree": 2, "disagree": 0, "too_close_to_tell": 1}, "mean_difference": 1.2, "mean_absolute_difference_as_percent_of_the_mean_size": 6.5, "mean_absolute_difference_in_changes_between_members_as_percent_of_their_mean_size": 61.7}, "CCSD(T) against ωB97M-V": {"on_each_member's_sign": {"agree": 2, "disagree": 0}, "on_each_pair's_order": {"agree": 0, "disagree": 0, "too_close_to_tell": 1}, "mean_difference": 7.2, "mean_absolute_difference_as_percent_of_the_mean_size": 13.7, "mean_absolute_difference_in_changes_between_members_as_percent_of_their_mean_size": null}}}, {"quantity": "the path's highest free energy above the separate reactants at 25 °C, in kJ/mol", "methods_and_checks": ["Each cluster is a free molecule, whose name gives the bond that breaks after a dash, or as atoms 1 and 2 of its SMILES, and one step's rate isn't a film's etch rate. The functionals' values are def2-TZVPD single points by PySCF 2.15.1, in SMD water unless another continuum is named, on B3LYP-D4's structures, which a learned potential proposed, and with B3LYP-D4's vibrations. Any CCSD(T) is Psi4 1.11's DLPNO, with MP2's correction to the basis limit and ωB97M-V's solvation. The separate reactants are the cluster alone, and the etchant with its waters, each at 1 mol/L but for water, which is pure. Every method's barrier is along the path whose top is the lowest found by ωB97M-V, though it may start from a minimum beside that path, and every method's highest free energy is on that same path, which needn't be the lowest by the other methods. These calculations missed their check against measurements. ωB97M-V's barriers are 13 kJ/mol (17%) off on average for molecules in water, and order 49 of 53 clearly different pairs rightly, but its differences are about as far off as the measured ones are large. Against films' etch rates it's 27 kJ/mol (30%) off for Si, Ge and their compounds, and 44 (54%) too low for metals' oxides. It orders only 24 of 35 clear pairs of films rightly, and wrongly makes nitride faster than silica in dilute HF, and Ge slower than Si in H₂O₂.", "Water's own path also runs in such a bath, so a barrier above water's doesn't mean that this etchant slows the step."], "members": [{"member": "Si(OH)₃–SiH₃", "ωB97M-V": 36.6, "PBE0-D3(BJ)": 37.4, "r²SCAN-D4": 33.2, "LC-ωPBE-D3(BJ)": 44.3, "CCSD(T)": 44.6, "ωB97M-V in C-PCM": 28.7}, {"member": "Si(SiH₃)(OH)₂–SiH₃", "ωB97M-V": 38.2, "PBE0-D3(BJ)": 41.3, "r²SCAN-D4": 36.8, "LC-ωPBE-D3(BJ)": 46.9, "CCSD(T)": 47.0, "ωB97M-V in C-PCM": 28.8}, {"member": "Si(SiH₃)₂(OH)–SiH₃", "ωB97M-V": 30.2, "PBE0-D3(BJ)": 39.3, "r²SCAN-D4": 40.5, "LC-ωPBE-D3(BJ)": 51.3, "ωB97M-V in C-PCM": 28.1}], "agreement": {"margin": 4.0, "all methods": {"on_each_member's_sign": {"agree": 3, "disagree": 0}, "on_each_pair's_order": {"agree": 0, "disagree": 2, "too_close_to_tell": 1}}, "PBE0-D3(BJ) against ωB97M-V": {"on_each_member's_sign": {"agree": 3, "disagree": 0}, "on_each_pair's_order": {"agree": 0, "disagree": 0, "too_close_to_tell": 3}, "mean_difference": 4.33, "mean_absolute_difference_as_percent_of_the_mean_size": 12.4, "mean_absolute_difference_in_changes_between_members_as_percent_of_their_mean_size": 103.7}, "r²SCAN-D4 against ωB97M-V": {"on_each_member's_sign": {"agree": 3, "disagree": 0}, "on_each_pair's_order": {"agree": 0, "disagree": 1, "too_close_to_tell": 2}, "mean_difference": 1.83, "mean_absolute_difference_as_percent_of_the_mean_size": 14.4, "mean_absolute_difference_in_changes_between_members_as_percent_of_their_mean_size": 171.2}, "LC-ωPBE-D3(BJ) against ωB97M-V": {"on_each_member's_sign": {"agree": 3, "disagree": 0}, "on_each_pair's_order": {"agree": 0, "disagree": 2, "too_close_to_tell": 1}, "mean_difference": 12.5, "mean_absolute_difference_as_percent_of_the_mean_size": 35.7, "mean_absolute_difference_in_changes_between_members_as_percent_of_their_mean_size": 167.5}, "ωB97M-V in C-PCM against ωB97M-V": {"on_each_member's_sign": {"agree": 3, "disagree": 0}, "on_each_pair's_order": {"agree": 0, "disagree": 0, "too_close_to_tell": 3}, "mean_difference": -6.47, "mean_absolute_difference_as_percent_of_the_mean_size": 18.5, "mean_absolute_difference_in_changes_between_members_as_percent_of_their_mean_size": 91.3}, "CCSD(T) against ωB97M-V": {"on_each_member's_sign": {"agree": 2, "disagree": 0}, "on_each_pair's_order": {"agree": 0, "disagree": 0, "too_close_to_tell": 1}, "mean_difference": 8.4, "mean_absolute_difference_as_percent_of_the_mean_size": 22.5, "mean_absolute_difference_in_changes_between_members_as_percent_of_their_mean_size": null}}}]}